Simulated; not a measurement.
{"formula": "Hf4FePd15", "space_group": "P4/mmm", "property": "magnetic ground state among collinear orders", "method": {"name": "r²SCAN", "program": "dft", "known_error": "On metals of V to Ni other than oxides and halides in our tests, it told rightly whether a magnet has a net moment or is an antiferromagnet in 82 of 96, made strong magnets' net moments 14% too large on average, and gave moments to 13 of 22 that have no magnetic order. Its competing phases and elements may have used any of our builds. Put on one zero, their energies agreed within 0.13 meV per atom in nine of ten, but about one magnetic run in fifty ended in another state."}, "notes": ["The moments are spins alone, and a site's is that within a sphere whose radius is about 0.4 of its atom's shortest bond.", "A label such as Pd5 counts that element's sites, in the structure's order.", "The values with spin–orbit coupling rest on a further run, with no atom moved and the spins started along c. All the others leave it out.", "Plain r²SCAN's moments in the antiferromagnetic metals that we tested were about right where the measured ones are large, but 1 to 2 μB too high where those are about 2 μB or less. Plain r²SCAN also gives moments, small or large, to many metals that have no magnetic order."], "caution": "Some of these results are doubtful; see the notes after them.", "structure": {"cell": {"a": 3.961, "c": 19.771}, "sites": [["Hf", "2g", 0, 0, 0.1936], ["Hf", "2g", 0, 0, 0.3982], ["Fe", "1a", 0, 0, 0], ["Pd", "1c", 0.5, 0.5, 0], ["Pd", "2e", 0, 0.5, 0.5], ["Pd", "2h", 0.5, 0.5, 0.1982], ["Pd", "2h", 0.5, 0.5, 0.3994], ["Pd", "4i", 0, 0.5, 0.097], ["Pd", "4i", 0, 0.5, 0.2986]], "relaxed_in": "r²SCAN", "starting_structure": "a guess, made by putting other elements into another crystal's structure, and relaxing or resizing it with learned potentials"}, "values": {"magnetic_order": "antiferromagnetic", "kind_of_order_is_decided_in_this_method": true, "net_moment_μB_per_formula_unit": 0.0, "site_moments_μB": {"Fe": [3.67, -3.67], "Pd5": [0.06, -0.06, 0.0]}, "with_spin_orbit": {"sizes_of_spin_moments_μB": {"Fe": 3.67}}, "without_it_on_the_same_k_points": {"sizes_of_spin_moments_μB": {"Fe": 3.68}}, "list_of_orders": [{"order": "the ground state's order (spins opposed in half of the Fe–Fe pairs at 3.96 Å and all at 19.75 Å)", "energy_meV_per_magnetic_atom": -38}, {"order": "spins opposed in half of the Fe–Fe pairs at 3.96 Å and none at 19.75 Å", "energy_meV_per_magnetic_atom": -35}, {"order": "parallel spins", "energy_meV_per_magnetic_atom": 0}, {"order": "spins opposed in none of the Fe–Fe pairs at 3.96 Å and all at 19.75 Å", "energy_meV_per_magnetic_atom": 2.0}, {"order": "spins opposed in all of the Fe–Fe pairs at 3.96 Å and all at 19.75 Å", "energy_meV_per_magnetic_atom": 13.1}]}, "ground_state": {"method": "r²SCAN", "program": "dft", "energy_above_hull_meV_per_atom": 0}, "notes_on_the_results": {"notes": ["By their coarse meshes of k-points, the list's energies can be several meV off.", "Spins are opposed in half of the Fe–Fe pairs at 3.96 Å and in all at 5.60 Å. The spins form alternating (101) layers, 3.9 Å apart.", "This is the lowest state found from seven collinear starts. The list's distances and energies, per Fe, are from rougher runs with fewer k-points, on the structure relaxed from parallel spins. With the two compared states relaxed and with the full k-points, this state lies 51 meV per Fe below parallel spins. The list leaves out further states, from +27 up."]}}